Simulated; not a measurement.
{"material": "amorphous Sr₅₀Si₄₂Mg₈ oxide", "family": "silicate, aluminate and oxynitride glasses", "design": {"Al": 0, "Mg": 8, "Sr": 50, "La": 0, "Y": 0, "Sc": 0, "Ta": 0, "Ti": 0, "nitrogen": 0}, "nominal_atomic_percent": {"Sr": 20.66, "Si": 17.36, "Mg": 3.31, "O": 58.68}, "method": "One small cell of this glass, which a learned potential quenched from the melt. r²SCAN in the DFT code relaxed the atoms without spin, in a cell whose volume the potential had set, and HSE06 was run on the result. A gap lies between a cell's highest filled and lowest empty levels at Γ, so tail and defect states count. The formation energy is from the elements' crystals and O₂ and N₂ molecules, with no correction. The quench is many orders of magnitude faster than any real melt's, and the glass has no hydrogen or pores, so a deposited film may be denser or lighter. This composition may crystallise or unmix when it is really melted.", "check_against_measurements": "None of these values has been checked against measurements.", "atoms_in_the_cell": {"Mg": 2, "O": 47, "Si": 14, "Sr": 17}, "shows_crystalline_order": false, "formation_energy_ev_per_atom": -3.151, "r2scan_gap_ev": 4.472, "hse06_gap_ev": 5.533, "relaxation": {"converged": true, "steps": 7, "energy_change_ev": -0.092, "largest_force_left_ev_per_angstrom": 0.035}, "structure_from_the_learned_potential": {"cubic_cell_side_angstrom": 10.679, "positions_angstrom": {"Mg": [[10.601, 9.999, 5.463], [4.972, 5.346, 6.903]], "O": [[8.065, 8.002, 2.519], [6.362, 2.06, 9.642], [8.394, 7.05, 0.03], [4.629, 5.964, 8.748], [1.589, 6.167, 4.572], [5.74, 0.58, 3.488], [9.29, 5.675, 2.218], [2.503, 0.18, 0.928], [3.583, 10.331, 4.625], [8.163, 8.734, 7.974], [6.499, 4.266, 7.343], [9.272, 6.597, 6.859], [7.009, 10.086, 10.643], [8.998, 8.754, 5.311], [2.792, 4.932, 10.234], [2.041, 6.879, 8.534], [0.832, 3.79, 8.896], [3.808, 7.431, 5.231], [9.43, 10.349, 1.211], [6.121, 1.796, 6.407], [0.976, 3.504, 0.864], [4.558, 9.224, 2.35], [6.136, 4.753, 3.767], [1.227, 0.168, 9.28], [0.013, 8.931, 7.229], [0.035, 3.407, 5.697], [9.73, 2.719, 3.325], [3.537, 7.49, 0.01], [4.866, 8.958, 7.129], [8.859, 1.282, 9.965], [1.036, 10.157, 3.747], [6.148, 6.796, 6.226], [3.922, 0.023, 9.349], [8.097, 3.294, 5.347], [3.574, 4.8, 5.687], [5.872, 8.918, 4.644], [1.593, 0.345, 6.116], [2.83, 2.291, 9.994], [4.71, 3.349, 2.052], [5.748, 5.584, 1.269], [10.619, 7.659, 1.129], [2.267, 1.875, 3.886], [9.498, 0.991, 5.371], [3.696, 5.672, 3.126], [8.167, 3.955, 10.139], [8.31, 2.484, 7.84], [7.516, 1.413, 1.615]], "Si": [[9.551, 2.561, 4.937], [1.833, 3.586, 10.162], [4.9, 9.925, 3.744], [2.596, 0.595, 10.043], [7.181, 2.954, 6.693], [5.063, 4.879, 2.551], [3.235, 6.427, 9.532], [8.154, 0.403, 0.553], [9.088, 7.194, 1.553], [2.116, 0.413, 4.574], [3.178, 6.022, 4.673], [9.242, 8.246, 6.85], [7.89, 2.529, 9.444], [5.208, 8.046, 5.886]], "Sr": [[0.516, 1.168, 1.896], [2.532, 9.234, 7.693], [5.076, 0.889, 1.068], [6.173, 10.632, 8.212], [2.234, 8.462, 1.891], [7.357, 6.398, 8.437], [1.053, 4.149, 3.32], [7.946, 6.456, 4.518], [5.114, 4.008, 10.198], [10.164, 5.249, 10.526], [0.811, 5.478, 6.859], [7.798, 3.71, 2.166], [9.985, 9.095, 9.802], [5.99, 7.935, 0.848], [4.68, 2.521, 4.546], [0.148, 1.732, 7.651], [8.069, 10.283, 3.575]]}}, "structure_relaxed_by_dft": {"cubic_cell_side_angstrom": 10.679, "positions_angstrom": {"Mg": [[10.614, 9.997, 5.446], [5.002, 5.346, 6.894]], "O": [[8.047, 8.003, 2.503], [6.358, 2.061, 9.617], [8.386, 7.074, 0.006], [4.648, 5.959, 8.754], [1.594, 6.116, 4.603], [5.724, 0.578, 3.484], [9.28, 5.693, 2.186], [2.5, 0.199, 0.925], [3.58, 10.334, 4.639], [8.141, 8.758, 7.969], [6.541, 4.285, 7.319], [9.304, 6.619, 6.949], [7.01, 10.1, 10.673], [9.01, 8.72, 5.313], [2.79, 4.923, 10.231], [2.071, 6.819, 8.466], [0.838, 3.766, 8.893], [3.813, 7.392, 5.234], [9.394, 10.366, 1.258], [6.162, 1.796, 6.42], [0.981, 3.495, 0.85], [4.526, 9.214, 2.36], [6.123, 4.746, 3.764], [1.222, 0.179, 9.283], [10.665, 8.992, 7.244], [0.064, 3.379, 5.697], [9.767, 2.727, 3.324], [3.492, 7.488, 10.664], [4.831, 8.941, 7.133], [8.853, 1.297, 10.003], [1.053, 10.167, 3.732], [6.168, 6.813, 6.23], [3.917, 10.675, 9.352], [8.123, 3.284, 5.344], [3.608, 4.773, 5.689], [5.853, 8.924, 4.651], [1.587, 0.372, 6.098], [2.845, 2.29, 9.985], [4.722, 3.333, 2.039], [5.736, 5.592, 1.28], [10.601, 7.683, 1.106], [2.296, 1.877, 3.875], [9.506, 0.986, 5.347], [3.677, 5.615, 3.134], [8.139, 3.959, 10.155], [8.345, 2.502, 7.854], [7.482, 1.447, 1.637]], "Si": [[9.576, 2.559, 4.927], [1.84, 3.575, 10.155], [4.881, 9.926, 3.748], [2.597, 0.589, 10.038], [7.218, 2.958, 6.699], [5.06, 4.857, 2.544], [3.234, 6.41, 9.508], [8.131, 0.432, 0.59], [9.077, 7.208, 1.532], [2.121, 0.426, 4.563], [3.186, 5.985, 4.683], [9.24, 8.266, 6.87], [7.885, 2.533, 9.45], [5.195, 8.047, 5.886]], "Sr": [[0.509, 1.172, 1.903], [2.505, 9.233, 7.685], [5.074, 0.905, 1.086], [6.16, 10.628, 8.208], [2.195, 8.495, 1.856], [7.351, 6.432, 8.471], [1.137, 4.113, 3.304], [7.939, 6.459, 4.507], [5.122, 4.0, 10.2], [10.178, 5.259, 10.495], [0.819, 5.424, 6.858], [7.819, 3.728, 2.166], [9.917, 9.145, 9.807], [5.943, 7.944, 0.842], [4.698, 2.529, 4.568], [0.149, 1.702, 7.646], [8.039, 10.28, 3.614]]}}, "run_times": ["a learned potential's quench at 7 K/ps in LAMMPS, 4 melts to a run, 4 runs (399 to 402 atoms): 3,245 to 3,297 s each on 4 vCPUs (AMD EPYC).", "a learned potential's quench of 6 small cells in LAMMPS (82 atoms): 235 s on 4 vCPUs (AMD EPYC).", "r²SCAN relaxation, 6 runs (80 to 82 atoms): 35 to 110 s each on 16 vCPUs (AMD EPYC).", "r²SCAN single point, 6 runs (80 to 82 atoms): 7 to 12 s each on 16 vCPUs (AMD EPYC).", "HSE06 single point, 6 runs (80 to 82 atoms): 15 to 48 s each on 16 vCPUs (AMD EPYC, Intel Xeon)."]}